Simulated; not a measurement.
{"title": "Ordered monolayers of R–SH (R = 12,12,12-trifluorododecyl) on bare monoclinic HfO₂(-111)", "method": "Plane-wave PAW DFT in VASP 6.6.1, at 0 K with no vibrations. rev-vdW-DF2 relaxed the structures, and r²SCAN+rVV10, optB88-vdW and BEEF-vdW are single points on those. The three vdW-DFs use VASP's recommended PAW datasets at 500 eV, and r²SCAN+rVV10 harder ones at 600 eV. The single points have real-space projectors, a dipole correction and on a metal a finer mesh of k-points than the relaxations. Smearing is Gaussian, of 0.15 eV on a metal and otherwise 0.03, and energies are extrapolated to none. At each density, rigid molecules with extended chains were packed from random starts, the learned potential PET-MAD-S with D3 relaxed and varied the best of those, and DFT relaxed the lowest few. The free molecule is the lowest of up to four conformers, with its chain extended. A second search on the potential began from the lowest arrangements of the heads and their protons that it had found with ethyl tails.", "known_errors": "This kind of calculation missed our marks against measured monolayers, each of which was compared at its measured density, or else at the one with the lowest energy per molecule. For 33 layers the change of work function was off by 0.5 to 0.6 eV (69 to 87%, by the functional), mostly too negative, which is about as poor as guessing one value. Only 8 of those were measured from a clean face, and there rev-vdW-DF2 was off by 0.4 eV (56%). The tilts of 22 were off by 23° (109%), mostly too large. The thicknesses of 13 were off by 18%, and the densities of 18 by 19%, both mostly too small. The energies are unchecked. A second, harder search of 55 random layers found a packing over 0.1 eV lower for 3 of them, by up to 0.3 eV (16%). It moved their changes of work function, which depend strongly on the packing, by about 0.14 eV (12%) on average, and by up to 1.6 eV. Finer k-points moved 16 layers' energies by at most 0.02 eV (0.3% on average). The layer is a perfect crystal with at most three molecules in its cell, on a flat face. So small a cell can space the heads unevenly, which overstates a layer's crowding. A real layer has disordered chains, domains and pinholes, and may rebuild the face, as thiolates do on Cu, Ag and Au by binding adatoms. The search started from the stated form of the head, with acidic protons free to move, so another form may be lower. No barrier to forming the layer, or to its falling apart, was calculated. The energies leave out the entropy that a gas loses on binding, and any solvent, so they don't by themselves say which density forms. ", "face": {"name": "bare monoclinic HfO₂(-111)", "made": "The slab was cut from the bulk crystal, with 3 trilayers, of which the lowest is held. Its back is bare and relaxed. It keeps the lattice constants of r²SCAN+rVV10, and was relaxed again in each layer's own cell."}, "molecule": {"formula": "C₁₂H₂₃F₃S", "smiles": "SCCCCCCCCCCCC(F)(F)F", "R": "12,12,12-trifluorododecyl"}, "equation": "R–SH → RS* + H*", "notation": "* marks what is on the face, and a negative energy is downhill from the clean face and the gas. The H* is on one of the face's anions. A tilt is from the face's normal, and the thickness runs from the clean face's highest atom to each molecule's highest, both other than H, and is averaged over the cell's molecules. The change of work function is that of the vacuum level over the face, against that under the slab. It leaves out band bending.", "layers": [{"molecules_per_nm²": 4.58, "area_per_molecule_Å²": 21.8, "molecules_in_the_cell": 2, "k_points": "3×3", "energy_of_the_equation_per_molecule_eV": {"rev-vdW-DF2": -1.87, "r²SCAN+rVV10": -2.11, "optB88-vdW": -2.37, "BEEF-vdW": -1.08}, "energy_per_area_in_rev-vdW-DF2_eV_per_nm²": -8.6, "change_of_work_function_eV": {"rev-vdW-DF2": 1.68, "r²SCAN+rVV10": 1.75, "optB88-vdW": 1.71, "BEEF-vdW": 1.78}, "tilt_of_each_tail_degrees": [38, 42], "thickness_Å": 14.0, "gauche_bonds_within_the_cell's_tails": 0, "each_molecule's_bonds_to_the_face_Å": ["S–Hf 2.59", "S–Hf 2.94"], "packings_relaxed_with_the_potential": 476, "DFT's_other_packings_above_it_eV_per_molecule": [0.06, 0.09, 0.14], "notes_on_the_results": {"doubts": ["Protons moved as it relaxed. In each cell the molecules have given 1 to the face, where by the equation they give 2. The values are of the relaxed structure."]}}, {"molecules_per_nm²": 2.29, "area_per_molecule_Å²": 43.7, "molecules_in_the_cell": 1, "k_points": "3×3", "energy_of_the_equation_per_molecule_eV": {"rev-vdW-DF2": -2.53, "r²SCAN+rVV10": -2.82, "optB88-vdW": -2.97, "BEEF-vdW": -1.97}, "energy_per_area_in_rev-vdW-DF2_eV_per_nm²": -5.8, "change_of_work_function_eV": {"rev-vdW-DF2": -0.44, "r²SCAN+rVV10": -0.4, "optB88-vdW": -0.43, "BEEF-vdW": -0.36}, "tilt_of_each_tail_degrees": [66], "thickness_Å": 8.5, "gauche_bonds_within_the_cell's_tails": 0, "each_molecule's_bonds_to_the_face_Å": ["S–Hf 2.62, S–Hf 2.87"], "packings_relaxed_with_the_potential": 222, "DFT's_other_packings_above_it_eV_per_molecule": [0.12]}], "between_the_densities": {"molecules_per_nm²_with_the_lowest_energy_per_molecule": {"rev-vdW-DF2": 2.29, "r²SCAN+rVV10": 2.29, "optB88-vdW": 2.29, "BEEF-vdW": 2.29}, "one_density_is_within_0.05_eV_of_the_lowest_in_every_method": true, "energy_of_each_added_molecule_eV": {"from 2.29 to 4.58 per nm²": {"rev-vdW-DF2": -1.2, "r²SCAN+rVV10": -1.4, "optB88-vdW": -1.8, "BEEF-vdW": -0.2}}, "note": "An added molecule's energy is a small difference between two layers, which magnifies their errors several times."}, "structure_of_one_layer": {"molecules_per_nm²": 4.58, "cell_Å": [[6.265, 3.678, 0.0], [-5.605, 3.678, 0.0], [0.0, 0.0, 48.0]], "atoms_Å": ["O -3.95 3.17 1.00 held", "O 4.99 4.09 1.45 held", "O -1.22 4.18 1.55 held", "Hf -2.43 2.31 1.90 held", "O 2.56 4.31 1.95 held", "Hf 3.79 2.56 2.16 held", "Hf 0.65 3.77 2.45 held", "O 1.77 1.99 2.14 held", "Hf -5.03 3.99 2.42 held", "O 0.22 5.78 2.94 held", "O -0.57 2.21 3.15 held", "O -3.36 3.06 3.49 held", "O 3.72 2.88 4.13", "O 1.03 3.84 4.50", "O 0.23 0.27 4.73", "Hf -0.11 5.70 5.04", "O -1.38 4.10 5.26", "Hf -0.28 2.25 5.30", "Hf -3.34 3.50 5.49", "O -2.23 1.68 5.54", "Hf 2.76 3.79 5.74", "O 1.78 1.81 6.07", "O 1.62 5.61 6.27", "O 4.52 2.94 6.60", "O -0.26 2.62 7.35", "O -3.02 3.54 7.67", "O 2.42 3.67 7.84", "Hf 1.47 1.70 8.22", "O -5.35 3.77 8.65", "Hf 2.03 5.63 8.48", "Hf 4.50 3.21 8.56", "O 0.03 5.07 8.64", "Hf -1.27 3.50 8.91", "O -2.21 1.53 9.11", "O -2.36 5.38 9.28", "O 0.45 2.60 9.87", "S 1.90 5.24 11.04", "C 0.48 6.26 11.54", "C 0.36 6.39 13.05", "C -0.50 7.59 13.42", "C -0.61 7.81 14.92", "C -1.40 9.06 15.28", "C -1.50 9.26 16.79", "C -2.27 10.51 17.21", "C -2.34 10.64 18.73", "C -3.08 11.86 19.26", "C -3.07 11.89 20.79", "C -3.73 13.13 21.39", "C -3.63 13.19 22.90", "F -4.00 14.42 23.36", "F -4.42 12.27 23.51", "F -2.36 12.96 23.35", "H -0.45 5.82 11.12", "H 0.61 7.26 11.09", "H 1.37 6.52 13.48", "H -0.03 5.46 13.48", "H -0.07 8.50 12.95", "H -1.51 7.49 12.98", "H -1.07 6.92 15.40", "H 0.41 7.87 15.35", "H -2.41 9.00 14.84", "H -0.92 9.94 14.81", "H -1.98 8.37 17.24", "H -0.48 9.30 17.22", "H -1.78 11.41 16.78", "H -3.29 10.49 16.78", "H -2.81 9.72 19.13", "H -1.31 10.64 19.13", "H -4.11 11.87 18.88", "H -2.60 12.78 18.87", "H -3.58 10.99 21.18", "H -2.03 11.83 21.16", "H -3.25 14.04 20.99", "H -4.80 13.20 21.13", "S -1.74 3.67 11.81", "C -2.94 4.99 12.30", "C -3.08 5.14 13.82", "C -3.95 6.34 14.23", "C -4.06 6.52 15.76", "C -4.85 7.76 16.19", "C -4.95 7.94 17.71", "C -5.71 9.21 18.12", "C -5.81 9.43 19.63", "C -6.58 10.71 19.98", "C -6.66 11.01 21.48", "C -7.55 12.24 21.72", "C -7.62 12.78 23.14", "F -8.85 13.32 23.39", "F -7.39 11.84 24.09", "F -6.71 13.79 23.33", "H -3.91 4.76 11.82", "H -2.58 5.92 11.85", "H -2.08 5.24 14.27", "H -3.51 4.21 14.25", "H -3.53 7.26 13.79", "H -4.96 6.24 13.80", "H -4.52 5.62 16.20", "H -3.04 6.57 16.19", "H -5.87 7.71 15.76", "H -4.38 8.66 15.75", "H -5.43 7.06 18.16", "H -3.93 7.98 18.14", "H -5.24 10.09 17.65", "H -6.74 9.17 17.69", "H -6.29 8.56 20.11", "H -4.79 9.49 20.06", "H -7.60 10.64 19.56", "H -6.12 11.57 19.46", "H -7.07 10.15 22.02", "H -5.66 11.18 21.89", "H -7.21 13.08 21.09", "H -8.59 12.03 21.41", "H 0.95 3.26 10.42", "H -2.70 2.66 11.69"]}, "run_times": ["rev-vdW-DF2 relaxation of a molecule in VASP, with the learned potential PET-MAD-S choosing the steps, 2 runs (39 atoms): 361 to 436 s each on 32 vCPUs (AMD EPYC).", "single points of a molecule in VASP, in rev-vdW-DF2, optB88-vdW, BEEF-vdW (39 atoms): 687 s on 32 vCPUs (AMD EPYC).", "single points of a molecule in VASP, in r²SCAN+rVV10 (39 atoms): 349 s on 32 vCPUs (AMD EPYC).", "search over packings with the learned potential PET-MAD-S and D3, 6 runs (54 to 114 atoms): 282 to 2,202 s each on 32 vCPUs (AMD EPYC, Intel Xeon).", "rev-vdW-DF2 relaxation in VASP, with the learned potential PET-MAD-S choosing the steps, 6 runs (75 to 114 atoms): 644 to 7,499 s each on 32 vCPUs (AMD EPYC).", "rev-vdW-DF2 relaxation in VASP, with the learned potential PET-MAD-S choosing the steps, 3 runs (36 atoms): 770 to 1,447 s each on 16 vCPUs (AMD EPYC).", "single points in VASP, in rev-vdW-DF2, optB88-vdW, BEEF-vdW, 2 runs (75 to 114 atoms): 538 to 935 s each on 32 vCPUs (AMD EPYC, Intel Xeon).", "single points in VASP, in r²SCAN+rVV10, 3 runs (36 to 114 atoms): 629 to 1,657 s each on 32 vCPUs (AMD EPYC).", "single points in VASP, in rev-vdW-DF2, with spin, 2 runs (75 to 114 atoms): 495 to 906 s each on 32 vCPUs (AMD EPYC).", "single points in VASP, in rev-vdW-DF2, optB88-vdW, BEEF-vdW (36 atoms): 883 s on 16 vCPUs (Intel Xeon).", "search over packings with the learned potential PET-MAD-S and D3, 6 runs (45 to 75 atoms): 170 to 626 s each on 16 vCPUs (AMD EPYC, Intel Xeon)."]}